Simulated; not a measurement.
{"material": "P4₂/nmc HfO₂(100) on P2₁/c La₂SiO₅(100)", "family": "junctions of semiconductors and insulators", "design": {"substrate": "La2SiO5", "film": "HfO2 P4_2/nmc", "fit": 1}, "method": "One abrupt interface between two stoichiometric slabs in vacuum, at 0 K, with the film strained to the substrate. Indices are on the axes of each space group's standard setting. Each crystal was relaxed beforehand in r²SCAN+rVV10 in VASP. The learned potential PET-MAD ranked its faces and endings, and with D3 chose the arrangement, and but for magnetic metals and some other magnets set the film's thinning and inner displacements and each slab's far face, which DFT holds as they are. r²SCAN+rVV10 in our DFT code (PAW, 480 eV, dipole correction) relaxed up to 6 Å on each side of the interface, and the same atoms of each slab alone, for up to three pairs of endings. The values are those of the pair with the highest work of separation less the cost of its two cuts, which is the potential's less what the bare slabs gain in DFT. Band edges are those of the unstrained bulk crystals in HSE06, plus any spin–orbit shift from r²SCAN in VASP, lined up by the atoms' potentials in each slab's middle, and followed to the interface along any field there.", "check_against_measurements": {"summary": "The valence offsets were compared with published measurements on 103 pairs, whatever face was measured, and the conduction offsets on 40, many of them derived from measured gaps. They were 0.91 and 0.93 eV off (root mean square). Half of the valence offsets were within 0.38 eV, but 19 missed by over 1 eV, and the worst by 3.9 eV. Sorted afterwards, those with a face that is said to be made neutral by a partly filled plane, or with a warning of a field, did no better than predicting no change, and those with a gap of over 6 eV were about 1.2 eV off. The work and the dipole are unchecked. About a fifth of the library was added after this comparison: most of its magnets, ordered alloys and semimetals, every crystal of over 24 atoms, and those with Pr, Nd or a noble gas.", "properties": {"valence offset": {"bar": "missed, with a mean error in a change of 0.92 eV, against a bar of 0.35 and 1.76 for predicting no change", "least_change_taken_as_resolved": "0.95 eV"}, "conduction offset": {"bar": "missed, with a mean error in a change of 0.70 eV, against a bar of 0.35 and 1.42 for predicting no change", "least_change_taken_as_resolved": "0.95 eV"}}}, "warnings": ["Only those faces of La₂SiO₅ that have small cells were tried, so it may have one of lower energy.", "Nothing tests how far the two crystals would react in time, or whether this interface could be grown. Other faces, endings or oxygen contents can give very different values."], "substrate": {"formula": "La2SiO5", "space_group": "P2_1/c", "lattice_lengths_A": [9.279, 7.502, 7.012], "face": "(100)", "cells_in_the_ending": 1, "outer_planes_before_relaxing": "La₂O₂, O₂ at 0.4 Å, Si₂O₂ at 1.0 Å, O₄ at 2.6 Å", "on_the_relaxed_bare_face": "each element's outermost atom lies at a depth of 0.0 Å for O, 0.1 Å for La and 0.6 Å for Si", "hse06_gap_eV": 6.24, "r2scan_rvv10_gap_without_spin_orbit_coupling_eV": 5.07, "spin_orbit_coupling_included": true, "bare_ionisation_energy_eV": 6.04, "bare_electron_affinity_eV": -0.2}, "film": {"formula": "HfO2", "space_group": "P4_2/nmc", "lattice_lengths_A": [3.564, 3.564, 5.152], "face": "(100)", "cells_in_the_ending": 1, "outer_planes_before_relaxing": "HfO₂, HfO₂ at 1.8 Å", "on_the_relaxed_bare_face": "each element's outermost atom lies at a depth of 0.0 Å for O and 0.3 Å for Hf", "note": "The lattice lengths are the unstrained crystal's, and the bare levels the strained film's.", "hse06_gap_eV": 6.3, "r2scan_rvv10_gap_without_spin_orbit_coupling_eV": 5.16, "spin_orbit_coupling_included": true, "bare_ionisation_energy_eV": 7.03, "bare_electron_affinity_eV": 0.72}, "fit": "6 cells of HfO₂(100) on 2 of La₂SiO₅(100), with [010] along [001], in 105.2 Å² and 390 atoms; the film is strained by −1.6% and −2.9% in the plane and +1.8% along its normal", "values": {"valence_offset_eV": -0.26, "conduction_offset_eV": -0.2, "work_of_separation_J_per_m2": 1.38, "shortest_distance_across_A": 2.11, "interface_dipole_eV": 0.72, "alignment": "staggered (type II), with the lower conduction edge in HfO₂ and the higher valence edge in La₂SiO₅"}, "standard_errors": {}, "definitions": {"valence_offset_eV": "The film's valence edge less the substrate's.", "conduction_offset_eV": "The film's conduction edge less the substrate's.", "work_of_separation_J_per_m2": "The energy to part the interface into two relaxed slabs, with the film still strained.", "shortest_distance_across_A": "The shortest distance between an atom of the substrate and one of the film.", "interface_dipole_eV": "How far joining raises the film's levels against the substrate's, from where a common vacuum level puts them."}, "search": ["the learned potential PET-MAD, with D3's dispersion, relaxed 32 placings, and has a work of separation of 1.44 J/m² for this one", "La₂SiO₅ ends, before relaxing and in one cell of its face, in La₂O₂, O₂ at 0.4 Å, Si₂O₂ at 1.0 Å, O₄ at 2.6 Å", "HfO₂ ends, before relaxing and in one cell of its face, in HfO₂, HfO₂ at 1.8 Å"], "other_endings": [], "bonding": "shortest distance across 2.11 Å (Hf–O, the film's atom first); contacts within 1.17 times their covalent radii and 0.7 Å of both atoms' shortest: Hf–O 3.8 per nm² at 2.11–2.15 Å, O–La 7.6 per nm² at 2.52–3.04 Å, Hf–La 1.9 per nm² at 3.20–3.22 Å", "structure": {"cell_A": [[7.012, 0.0, 0.0], [0.0, 15.003, 0.0], [0.0, 0.0, 60.48]], "symbols": "O O La La O O Si Si O O O O O O La La La La O O O O O O Si Si O O La La O O O O La La O O Si Si O O O O O O La La La La O O O O O O Si Si O O La La O O O O La La O O Si Si O O O O O O La La La La O O O O O O Si Si O O La La O O O O La La O O Si Si O O O O O O La La La La O O O O O O Si Si O O La La O O O O La La O O Si Si O O O O O O La La La La O O O O O O Si Si O O La La O O O O La La O O Si Si O O O O O O La La La La O O O O O O Si Si O O La La O O Hf O O Hf O O Hf O O Hf O O Hf O O Hf O O Hf O O Hf O O Hf O O Hf O O Hf O O Hf O O Hf O O Hf O O Hf O O Hf O O Hf O O Hf O O Hf O O Hf O O Hf O O Hf O O Hf O O Hf O O Hf O O Hf O O Hf O O Hf O O Hf O O Hf O O Hf O O Hf O O Hf O O Hf O O Hf O O Hf O O Hf O O Hf O O Hf O O Hf O O Hf O O Hf O O Hf O O Hf O O Hf O O Hf O O Hf O O Hf O O Hf O O Hf O O Hf O O Hf O O Hf O O Hf O O Hf O O Hf O O Hf O O Hf O O Hf O O Hf O O Hf O O Hf O O Hf O O Hf O O Hf O O Hf O O", "substrate_atoms": 192, "positions_from_the_learned_potential_A": [[3.19, 2.06, 7.86], [6.69, 1.68, 7.87], [3.08, 4.42, 7.84], [6.58, 6.83, 7.84], [5.38, 4.18, 7.82], [1.88, 7.06, 7.82], [3.0, 0.57, 8.45], [6.5, 3.17, 8.46], [0.81, 4.18, 8.49], [4.32, 7.07, 8.49], [2.75, 0.82, 10.1], [6.26, 2.93, 10.1], [3.13, 4.63, 10.09], [6.64, 6.61, 10.09], [0.79, 4.69, 10.98], [4.3, 6.56, 10.97], [4.02, 2.74, 11.22], [0.52, 1.01, 11.22], [1.76, 2.82, 12.11], [5.26, 0.93, 12.1], [2.02, 6.49, 12.17], [5.53, 4.76, 12.17], [4.12, 3.22, 13.69], [0.61, 0.53, 13.69], [1.83, 6.92, 13.74], [5.33, 4.34, 13.74], [6.6, 3.47, 14.32], [3.09, 0.28, 14.32], [1.92, 2.6, 14.53], [5.43, 1.15, 14.53], [1.59, 5.65, 14.69], [5.09, 5.61, 14.69], [0.29, 1.86, 16.32], [3.79, 1.89, 16.32], [6.96, 4.91, 16.48], [3.46, 6.35, 16.48], [2.29, 4.03, 16.7], [5.79, 7.22, 16.7], [0.05, 0.58, 17.28], [3.55, 3.17, 17.28], [4.77, 4.28, 17.33], [1.26, 6.97, 17.33], [6.86, 0.99, 18.85], [3.36, 2.76, 18.85], [0.12, 4.7, 18.91], [3.62, 6.55, 18.91], [4.86, 4.69, 19.8], [1.36, 6.57, 19.8], [1.06, 2.82, 20.01], [4.57, 0.94, 20.01], [5.81, 2.8, 20.9], [2.3, 0.95, 20.9], [6.07, 6.51, 20.95], [2.57, 4.74, 20.95], [1.16, 3.22, 22.48], [4.66, 0.53, 22.48], [5.88, 6.92, 22.53], [2.37, 4.34, 22.53], [3.64, 3.47, 23.11], [0.13, 0.28, 23.11], [5.97, 2.6, 23.33], [2.47, 1.15, 23.33], [5.64, 5.65, 23.49], [2.13, 5.61, 23.49], [4.34, 1.86, 25.12], [0.83, 1.89, 25.12], [4.0, 4.91, 25.28], [0.5, 6.35, 25.28], [6.34, 4.03, 25.49], [2.83, 7.22, 25.49], [4.1, 0.58, 26.07], [0.59, 3.17, 26.07], [1.8, 4.28, 26.12], [5.31, 6.97, 26.12], [3.9, 0.97, 27.64], [0.37, 2.71, 27.61], [4.2, 4.69, 27.73], [0.7, 6.56, 27.73], [1.97, 4.81, 28.67], [5.47, 6.46, 28.64], [5.15, 2.75, 28.84], [1.55, 0.91, 28.78], [2.75, 2.78, 29.56], [6.35, 0.88, 29.7], [3.36, 6.92, 29.77], [6.85, 4.32, 29.77], [5.04, 3.34, 31.3], [1.62, 0.46, 31.37], [2.83, 6.83, 31.34], [6.32, 4.37, 31.34], [0.34, 3.46, 32.34], [4.12, 0.7, 31.59], [2.74, 2.91, 31.8], [6.33, 0.81, 32.15], [2.59, 5.25, 31.5], [6.01, 5.92, 31.53], [3.19, 9.56, 7.86], [6.69, 9.19, 7.87], [3.08, 11.92, 7.84], [6.58, 14.33, 7.84], [5.38, 11.69, 7.82], [1.88, 14.56, 7.82], [3.0, 8.07, 8.45], [6.5, 10.67, 8.46], [0.81, 11.68, 8.49], [4.32, 14.57, 8.49], [2.75, 8.32, 10.1], [6.26, 10.43, 10.1], [3.13, 12.14, 10.09], [6.64, 14.11, 10.09], [0.79, 12.2, 10.98], [4.3, 14.06, 10.97], [4.02, 10.24, 11.22], [0.52, 8.51, 11.22], [1.76, 10.32, 12.11], [5.26, 8.43, 12.1], [2.02, 13.99, 12.17], [5.53, 12.26, 12.17], [4.12, 10.72, 13.69], [0.61, 8.03, 13.69], [1.83, 14.42, 13.74], [5.33, 11.84, 13.74], [6.6, 10.97, 14.32], [3.09, 7.78, 14.32], [1.92, 10.1, 14.53], [5.43, 8.66, 14.53], [1.59, 13.15, 14.69], [5.09, 13.11, 14.69], [0.29, 9.36, 16.32], [3.79, 9.4, 16.32], [6.96, 12.41, 16.48], [3.46, 13.85, 16.48], [2.29, 11.53, 16.7], [5.79, 14.72, 16.7], [0.05, 8.09, 17.28], [3.55, 10.67, 17.28], [4.77, 11.78, 17.33], [1.26, 14.47, 17.33], [6.86, 8.5, 18.85], [3.36, 10.26, 18.85], [0.12, 12.2, 18.91], [3.62, 14.05, 18.91], [4.86, 12.19, 19.8], [1.36, 14.07, 19.8], [1.06, 10.32, 20.01], [4.57, 8.44, 20.01], [5.81, 10.3, 20.9], [2.3, 8.45, 20.9], [6.07, 14.01, 20.95], [2.57, 12.25, 20.95], [1.16, 10.72, 22.48], [4.66, 8.03, 22.48], [5.88, 14.42, 22.53], [2.37, 11.84, 22.53], [3.64, 10.97, 23.11], [0.13, 7.78, 23.11], [5.97, 10.1, 23.33], [2.47, 8.66, 23.33], [5.64, 13.15, 23.49], [2.13, 13.11, 23.49], [4.34, 9.36, 25.12], [0.83, 9.4, 25.12], [4.0, 12.41, 25.28], [0.5, 13.85, 25.28], [6.34, 11.53, 25.49], [2.83, 14.72, 25.49], [4.1, 8.09, 26.07], [0.59, 10.67, 26.07], [1.8, 11.78, 26.12], [5.31, 14.47, 26.12], [3.88, 8.54, 27.61], [0.4, 10.28, 27.64], [4.13, 12.23, 27.66], [0.62, 14.03, 27.66], [1.85, 12.21, 28.58], [5.36, 14.03, 28.6], [5.07, 10.35, 28.78], [1.65, 8.51, 28.89], [2.87, 10.39, 29.7], [6.25, 8.46, 29.54], [3.05, 14.01, 29.79], [6.58, 12.25, 29.78], [5.15, 10.82, 31.36], [1.47, 7.75, 31.27], [3.0, 14.55, 31.35], [6.55, 11.68, 31.34], [0.65, 10.51, 31.51], [3.82, 7.76, 32.34], [2.85, 10.69, 32.16], [6.23, 8.26, 31.78], [3.36, 13.26, 32.29], [6.96, 12.94, 32.29], [0.38, 3.49, 52.32], [2.13, 4.63, 52.66], [2.13, 2.22, 52.59], [2.13, 5.95, 50.99], [0.38, 4.78, 50.75], [0.38, 2.27, 50.73], [0.38, 3.1, 48.79], [2.13, 4.09, 48.8], [2.13, 1.57, 48.93], [2.13, 5.57, 47.07], [0.38, 4.51, 47.07], [0.38, 2.04, 47.07], [0.38, 3.04, 45.25], [2.13, 4.1, 45.25], [2.13, 1.57, 45.25], [2.13, 5.57, 43.44], [0.38, 4.51, 43.44], [0.38, 2.04, 43.44], [0.38, 3.04, 41.62], [2.13, 4.1, 41.62], [2.13, 1.57, 41.62], [2.13, 5.57, 39.81], [0.38, 4.51, 39.81], [0.38, 2.04, 39.81], [0.4, 3.04, 38.04], [2.13, 4.12, 38.03], [2.1, 1.58, 37.97], [2.17, 5.73, 36.12], [0.42, 4.61, 36.16], [0.4, 2.1, 36.09], [0.42, 3.39, 34.48], [2.26, 4.4, 34.37], [2.23, 1.97, 34.22], [0.38, 13.49, 52.32], [2.13, 14.63, 52.66], [2.13, 12.22, 52.59], [2.13, 0.95, 50.99], [0.38, 14.78, 50.75], [0.38, 12.27, 50.73], [0.38, 13.1, 48.79], [2.13, 14.09, 48.8], [2.13, 11.57, 48.93], [2.13, 0.56, 47.07], [0.38, 14.52, 47.07], [0.38, 12.04, 47.07], [0.38, 13.05, 45.25], [2.13, 14.1, 45.25], [2.13, 11.57, 45.25], [2.13, 0.56, 43.44], [0.38, 14.52, 43.44], [0.38, 12.04, 43.44], [0.38, 13.05, 41.62], [2.13, 14.1, 41.62], [2.13, 11.57, 41.62], [2.13, 0.56, 39.81], [0.38, 14.52, 39.81], [0.38, 12.04, 39.81], [0.36, 13.08, 37.99], [2.14, 14.12, 37.94], [2.08, 11.59, 37.97], [2.08, 0.71, 35.96], [0.3, 14.57, 36.17], [0.39, 12.07, 36.09], [0.31, 13.18, 34.36], [1.96, 14.39, 34.33], [2.17, 11.88, 34.24], [0.38, 8.49, 52.32], [2.13, 9.63, 52.66], [2.13, 7.22, 52.59], [2.13, 10.95, 50.99], [0.38, 9.78, 50.75], [0.38, 7.27, 50.73], [0.38, 8.1, 48.79], [2.13, 9.09, 48.8], [2.13, 6.57, 48.93], [2.13, 10.57, 47.07], [0.38, 9.52, 47.07], [0.38, 7.04, 47.07], [0.38, 8.04, 45.25], [2.13, 9.1, 45.25], [2.13, 6.57, 45.25], [2.13, 10.57, 43.44], [0.38, 9.52, 43.44], [0.38, 7.04, 43.44], [0.38, 8.04, 41.62], [2.13, 9.1, 41.62], [2.13, 6.57, 41.62], [2.13, 10.57, 39.81], [0.38, 9.52, 39.81], [0.38, 7.04, 39.81], [0.37, 8.12, 38.12], [2.15, 9.13, 37.96], [2.19, 6.61, 38.02], [2.16, 10.76, 36.02], [0.36, 9.6, 36.17], [0.41, 7.07, 36.34], [0.45, 8.23, 34.71], [2.14, 9.38, 34.15], [2.09, 6.95, 34.47], [3.89, 3.49, 52.32], [5.64, 4.63, 52.66], [5.64, 2.22, 52.59], [5.64, 5.95, 50.99], [3.89, 4.78, 50.75], [3.89, 2.27, 50.73], [3.88, 3.1, 48.79], [5.64, 4.09, 48.8], [5.64, 1.57, 48.93], [5.64, 5.57, 47.07], [3.88, 4.51, 47.07], [3.89, 2.04, 47.07], [3.88, 3.04, 45.25], [5.64, 4.1, 45.25], [5.64, 1.57, 45.25], [5.64, 5.57, 43.44], [3.88, 4.51, 43.44], [3.89, 2.04, 43.44], [3.88, 3.04, 41.62], [5.64, 4.1, 41.62], [5.64, 1.57, 41.62], [5.64, 5.57, 39.81], [3.88, 4.51, 39.81], [3.89, 2.04, 39.81], [3.89, 3.09, 38.09], [5.67, 4.11, 38.03], [5.69, 1.58, 37.96], [5.69, 5.75, 36.09], [3.92, 4.59, 36.31], [3.88, 2.07, 36.26], [3.96, 3.3, 34.73], [5.62, 4.43, 34.41], [5.63, 1.97, 34.26], [3.89, 13.49, 52.32], [5.64, 14.63, 52.66], [5.64, 12.22, 52.59], [5.64, 0.95, 50.99], [3.89, 14.78, 50.75], [3.89, 12.27, 50.73], [3.88, 13.1, 48.79], [5.64, 14.09, 48.8], [5.64, 11.57, 48.93], [5.64, 0.56, 47.07], [3.88, 14.52, 47.07], [3.89, 12.04, 47.07], [3.88, 13.05, 45.25], [5.64, 14.1, 45.25], [5.64, 11.57, 45.25], [5.64, 0.56, 43.44], [3.88, 14.52, 43.44], [3.89, 12.04, 43.44], [3.88, 13.05, 41.62], [5.64, 14.1, 41.62], [5.64, 11.57, 41.62], [5.64, 0.56, 39.81], [3.88, 14.52, 39.81], [3.89, 12.04, 39.81], [3.87, 13.07, 38.05], [5.6, 14.11, 38.01], [5.64, 11.59, 37.93], [5.65, 0.72, 36.0], [3.89, 14.63, 35.99], [3.79, 12.12, 36.19], [3.82, 13.3, 34.4], [5.67, 14.46, 34.14], [5.45, 11.96, 34.36], [3.89, 8.49, 52.32], [5.64, 9.63, 52.66], [5.64, 7.22, 52.59], [5.64, 10.95, 50.99], [3.89, 9.78, 50.75], [3.89, 7.27, 50.73], [3.88, 8.1, 48.79], [5.64, 9.09, 48.8], [5.64, 6.57, 48.93], [5.64, 10.57, 47.07], [3.88, 9.52, 47.07], [3.89, 7.04, 47.07], [3.88, 8.04, 45.25], [5.64, 9.1, 45.25], [5.64, 6.57, 45.25], [5.64, 10.57, 43.44], [3.88, 9.52, 43.44], [3.89, 7.04, 43.44], [3.88, 8.04, 41.62], [5.64, 9.1, 41.62], [5.64, 6.57, 41.62], [5.64, 10.57, 39.81], [3.88, 9.52, 39.81], [3.89, 7.04, 39.81], [3.89, 8.07, 38.07], [5.63, 9.13, 38.03], [5.62, 6.61, 38.02], [5.59, 10.76, 35.97], [3.9, 9.58, 36.0], [3.94, 7.07, 36.19], [3.9, 8.12, 34.45], [5.72, 9.36, 34.1], [5.79, 6.97, 34.42]], "relaxed_positions_A": [[3.19, 2.06, 7.86], [6.69, 1.68, 7.87], [3.08, 4.42, 7.84], [6.58, 6.83, 7.84], [5.38, 4.18, 7.82], [1.88, 7.06, 7.82], [3.0, 0.57, 8.45], [6.5, 3.17, 8.46], [0.81, 4.18, 8.49], [4.32, 7.07, 8.49], [2.75, 0.82, 10.1], [6.26, 2.93, 10.1], [3.13, 4.63, 10.09], [6.64, 6.61, 10.09], [0.79, 4.69, 10.98], [4.3, 6.56, 10.97], [4.02, 2.74, 11.22], [0.52, 1.01, 11.22], [1.76, 2.82, 12.11], [5.26, 0.93, 12.1], [2.02, 6.49, 12.17], [5.53, 4.76, 12.17], [4.12, 3.22, 13.69], [0.61, 0.53, 13.69], [1.83, 6.92, 13.74], [5.33, 4.34, 13.74], [6.6, 3.47, 14.32], [3.09, 0.28, 14.32], [1.92, 2.6, 14.53], [5.43, 1.15, 14.53], [1.59, 5.65, 14.69], [5.09, 5.61, 14.69], [0.29, 1.86, 16.32], [3.79, 1.89, 16.32], [6.96, 4.91, 16.48], [3.46, 6.35, 16.48], [2.29, 4.03, 16.7], [5.79, 7.22, 16.7], [0.05, 0.58, 17.28], [3.55, 3.17, 17.28], [4.77, 4.28, 17.33], [1.26, 6.97, 17.33], [6.86, 0.99, 18.85], [3.36, 2.76, 18.85], [0.12, 4.7, 18.91], [3.62, 6.55, 18.91], [4.86, 4.69, 19.8], [1.36, 6.57, 19.8], [1.06, 2.82, 20.01], [4.57, 0.94, 20.01], [5.81, 2.8, 20.9], [2.3, 0.95, 20.9], [6.07, 6.51, 20.95], [2.57, 4.74, 20.95], [1.16, 3.22, 22.48], [4.66, 0.53, 22.48], [5.88, 6.92, 22.53], [2.37, 4.34, 22.53], [3.64, 3.47, 23.11], [0.13, 0.28, 23.11], [5.97, 2.6, 23.33], [2.47, 1.15, 23.33], [5.64, 5.65, 23.49], [2.13, 5.61, 23.49], [4.34, 1.86, 25.12], [0.83, 1.89, 25.12], [4.0, 4.91, 25.28], [0.5, 6.35, 25.28], [6.34, 4.03, 25.49], [2.83, 7.22, 25.49], [4.1, 0.58, 26.07], [0.59, 3.17, 26.07], [1.8, 4.28, 26.12], [5.31, 6.97, 26.12], [3.9, 0.97, 27.65], [0.37, 2.72, 27.62], [4.19, 4.68, 27.76], [0.7, 6.58, 27.77], [1.95, 4.79, 28.64], [5.46, 6.48, 28.62], [5.15, 2.76, 28.84], [1.56, 0.9, 28.78], [2.76, 2.78, 29.57], [6.35, 0.89, 29.71], [3.34, 6.93, 29.81], [6.83, 4.33, 29.8], [5.05, 3.31, 31.36], [1.62, 0.46, 31.39], [2.83, 6.84, 31.39], [6.32, 4.37, 31.37], [0.34, 3.48, 32.37], [4.12, 0.69, 31.62], [2.74, 2.92, 31.81], [6.32, 0.85, 32.13], [2.59, 5.27, 31.57], [6.0, 5.93, 31.57], [3.19, 9.56, 7.86], [6.69, 9.19, 7.87], [3.08, 11.92, 7.84], [6.58, 14.33, 7.84], [5.38, 11.69, 7.82], [1.88, 14.56, 7.82], [3.0, 8.07, 8.45], [6.5, 10.67, 8.46], [0.81, 11.68, 8.49], [4.32, 14.57, 8.49], [2.75, 8.32, 10.1], [6.26, 10.43, 10.1], [3.13, 12.14, 10.09], [6.64, 14.11, 10.09], [0.79, 12.2, 10.98], [4.3, 14.06, 10.97], [4.02, 10.24, 11.22], [0.52, 8.51, 11.22], [1.76, 10.32, 12.11], [5.26, 8.43, 12.1], [2.02, 13.99, 12.17], [5.53, 12.26, 12.17], [4.12, 10.72, 13.69], [0.61, 8.03, 13.69], [1.83, 14.42, 13.74], [5.33, 11.84, 13.74], [6.6, 10.97, 14.32], [3.09, 7.78, 14.32], [1.92, 10.1, 14.53], [5.43, 8.66, 14.53], [1.59, 13.15, 14.69], [5.09, 13.11, 14.69], [0.29, 9.36, 16.32], [3.79, 9.4, 16.32], [6.96, 12.41, 16.48], [3.46, 13.85, 16.48], [2.29, 11.53, 16.7], [5.79, 14.72, 16.7], [0.05, 8.09, 17.28], [3.55, 10.67, 17.28], [4.77, 11.78, 17.33], [1.26, 14.47, 17.33], [6.86, 8.5, 18.85], [3.36, 10.26, 18.85], [0.12, 12.2, 18.91], [3.62, 14.05, 18.91], [4.86, 12.19, 19.8], [1.36, 14.07, 19.8], [1.06, 10.32, 20.01], [4.57, 8.44, 20.01], [5.81, 10.3, 20.9], [2.3, 8.45, 20.9], [6.07, 14.01, 20.95], [2.57, 12.25, 20.95], [1.16, 10.72, 22.48], [4.66, 8.03, 22.48], [5.88, 14.42, 22.53], [2.37, 11.84, 22.53], [3.64, 10.97, 23.11], [0.13, 7.78, 23.11], [5.97, 10.1, 23.33], [2.47, 8.66, 23.33], [5.64, 13.15, 23.49], [2.13, 13.11, 23.49], [4.34, 9.36, 25.12], [0.83, 9.4, 25.12], [4.0, 12.41, 25.28], [0.5, 13.85, 25.28], [6.34, 11.53, 25.49], [2.83, 14.72, 25.49], [4.1, 8.09, 26.07], [0.59, 10.67, 26.07], [1.8, 11.78, 26.12], [5.31, 14.47, 26.12], [3.88, 8.53, 27.63], [0.4, 10.28, 27.65], [4.13, 12.23, 27.69], [0.61, 14.04, 27.69], [1.85, 12.21, 28.57], [5.36, 14.04, 28.59], [5.07, 10.36, 28.79], [1.65, 8.51, 28.9], [2.87, 10.4, 29.72], [6.26, 8.47, 29.57], [3.04, 14.01, 29.8], [6.57, 12.26, 29.8], [5.15, 10.82, 31.39], [1.48, 7.79, 31.34], [2.99, 14.55, 31.36], [6.55, 11.69, 31.36], [0.64, 10.52, 31.56], [3.83, 7.78, 32.38], [2.85, 10.67, 32.15], [6.22, 8.27, 31.8], [3.34, 13.27, 32.31], [6.94, 12.96, 32.32], [0.4, 3.47, 52.35], [2.15, 4.62, 52.69], [2.15, 2.2, 52.61], [2.15, 5.93, 51.02], [0.4, 4.76, 50.78], [0.4, 2.25, 50.75], [0.39, 3.08, 48.81], [2.15, 4.07, 48.83], [2.15, 1.56, 48.96], [2.15, 5.55, 47.1], [0.39, 4.5, 47.1], [0.4, 2.02, 47.1], [0.39, 3.03, 45.28], [2.15, 4.08, 45.28], [2.15, 1.56, 45.28], [2.15, 5.55, 43.47], [0.39, 4.5, 43.47], [0.4, 2.02, 43.47], [0.39, 3.03, 41.65], [2.15, 4.08, 41.65], [2.15, 1.56, 41.65], [2.15, 5.55, 39.84], [0.39, 4.5, 39.84], [0.4, 2.02, 39.84], [0.41, 3.03, 38.06], [2.15, 4.09, 38.06], [2.12, 1.56, 37.99], [2.19, 5.72, 36.14], [0.44, 4.61, 36.2], [0.42, 2.1, 36.12], [0.43, 3.4, 34.51], [2.27, 4.41, 34.42], [2.24, 1.98, 34.25], [0.4, 13.48, 52.35], [2.15, 14.62, 52.69], [2.15, 12.21, 52.61], [2.15, 0.93, 51.02], [0.4, 14.76, 50.78], [0.4, 12.25, 50.75], [0.39, 13.08, 48.81], [2.15, 14.08, 48.83], [2.15, 11.56, 48.96], [2.15, 0.55, 47.1], [0.39, 14.5, 47.1], [0.4, 12.02, 47.1], [0.39, 13.03, 45.28], [2.15, 14.08, 45.28], [2.15, 11.56, 45.28], [2.15, 0.55, 43.47], [0.39, 14.5, 43.47], [0.4, 12.02, 43.47], [0.39, 13.03, 41.65], [2.15, 14.08, 41.65], [2.15, 11.56, 41.65], [2.15, 0.55, 39.84], [0.39, 14.5, 39.84], [0.4, 12.02, 39.84], [0.38, 13.07, 38.01], [2.15, 14.09, 38.0], [2.1, 11.56, 37.99], [2.09, 0.71, 35.97], [0.32, 14.56, 36.21], [0.39, 12.07, 36.1], [0.32, 13.18, 34.37], [1.98, 14.4, 34.36], [2.17, 11.89, 34.25], [0.4, 8.47, 52.35], [2.15, 9.62, 52.69], [2.15, 7.2, 52.61], [2.15, 10.93, 51.02], [0.4, 9.76, 50.78], [0.4, 7.25, 50.75], [0.39, 8.08, 48.81], [2.15, 9.07, 48.83], [2.15, 6.56, 48.96], [2.15, 10.55, 47.1], [0.39, 9.5, 47.1], [0.4, 7.02, 47.1], [0.39, 8.03, 45.28], [2.15, 9.08, 45.28], [2.15, 6.56, 45.28], [2.15, 10.55, 43.47], [0.39, 9.5, 43.47], [0.4, 7.02, 43.47], [0.39, 8.03, 41.65], [2.15, 9.08, 41.65], [2.15, 6.56, 41.65], [2.15, 10.55, 39.84], [0.39, 9.5, 39.84], [0.4, 7.02, 39.84], [0.39, 8.11, 38.14], [2.17, 9.1, 38.04], [2.21, 6.58, 38.04], [2.17, 10.77, 36.01], [0.39, 9.6, 36.21], [0.43, 7.07, 36.36], [0.47, 8.24, 34.74], [2.17, 9.4, 34.21], [2.11, 6.96, 34.51], [3.9, 3.47, 52.35], [5.66, 4.62, 52.69], [5.66, 2.2, 52.61], [5.66, 5.93, 51.02], [3.9, 4.76, 50.78], [3.9, 2.25, 50.75], [3.9, 3.08, 48.81], [5.65, 4.07, 48.83], [5.66, 1.56, 48.96], [5.65, 5.55, 47.1], [3.9, 4.5, 47.1], [3.9, 2.02, 47.1], [3.9, 3.03, 45.28], [5.65, 4.08, 45.28], [5.65, 1.56, 45.28], [5.65, 5.55, 43.47], [3.9, 4.5, 43.47], [3.9, 2.02, 43.47], [3.9, 3.03, 41.65], [5.65, 4.08, 41.65], [5.65, 1.56, 41.65], [5.65, 5.55, 39.84], [3.9, 4.5, 39.84], [3.9, 2.02, 39.84], [3.91, 3.07, 38.11], [5.68, 4.08, 38.08], [5.7, 1.56, 37.98], [5.71, 5.76, 36.1], [3.95, 4.59, 36.35], [3.9, 2.07, 36.27], [3.98, 3.31, 34.76], [5.64, 4.44, 34.45], [5.65, 1.98, 34.3], [3.9, 13.48, 52.35], [5.66, 14.62, 52.69], [5.66, 12.21, 52.61], [5.66, 0.93, 51.02], [3.9, 14.76, 50.78], [3.9, 12.25, 50.75], [3.9, 13.08, 48.81], [5.65, 14.08, 48.83], [5.66, 11.56, 48.96], [5.65, 0.55, 47.1], [3.9, 14.5, 47.1], [3.9, 12.02, 47.1], [3.9, 13.03, 45.28], [5.65, 14.08, 45.28], [5.65, 11.56, 45.28], [5.65, 0.55, 43.47], [3.9, 14.5, 43.47], [3.9, 12.02, 43.47], [3.9, 13.03, 41.65], [5.65, 14.08, 41.65], [5.65, 11.56, 41.65], [5.65, 0.55, 39.84], [3.9, 14.5, 39.84], [3.9, 12.02, 39.84], [3.88, 13.05, 38.06], [5.62, 14.08, 38.06], [5.65, 11.56, 37.95], [5.67, 0.72, 36.01], [3.9, 14.62, 36.04], [3.8, 12.13, 36.19], [3.83, 13.32, 34.41], [5.68, 14.48, 34.18], [5.47, 11.97, 34.38], [3.9, 8.47, 52.35], [5.66, 9.62, 52.69], [5.66, 7.2, 52.61], [5.66, 10.93, 51.02], [3.9, 9.76, 50.78], [3.9, 7.25, 50.75], [3.9, 8.08, 48.81], [5.65, 9.07, 48.83], [5.66, 6.56, 48.96], [5.65, 10.55, 47.1], [3.9, 9.5, 47.1], [3.9, 7.02, 47.1], [3.9, 8.03, 45.28], [5.65, 9.08, 45.28], [5.65, 6.56, 45.28], [5.65, 10.55, 43.47], [3.9, 9.5, 43.47], [3.9, 7.02, 43.47], [3.9, 8.03, 41.65], [5.65, 9.08, 41.65], [5.65, 6.56, 41.65], [5.65, 10.55, 39.84], [3.9, 9.5, 39.84], [3.9, 7.02, 39.84], [3.91, 8.06, 38.09], [5.65, 9.1, 38.07], [5.64, 6.58, 38.05], [5.6, 10.76, 35.97], [3.91, 9.57, 36.07], [3.96, 7.06, 36.21], [3.92, 8.13, 34.49], [5.73, 9.38, 34.17], [5.81, 6.98, 34.44]], "largest_force_eV_per_A": 0.067}, "run_times": ["structure search with the learned potential PET-MAD and D3 (390 atoms): 1,049 s on 16 vCPUs (Intel Xeon).", "r²SCAN+rVV10 potentials and edges of a bulk crystal in our DFT code, 2 runs (6 to 32 atoms): 4 to 19 s each on 16 vCPUs (AMD EPYC, Intel Xeon).", "HSE06 band edges of a bulk crystal in our DFT code (32 atoms): 12 s on 60 vCPUs (AMD EPYC).", "HSE06 band edges of a bulk crystal in our DFT code (6 atoms): 7 s on 16 vCPUs (AMD EPYC).", "r²SCAN+rVV10 relaxation of a slab in our DFT code, 3 runs (192 to 390 atoms): 232 to 4,644 s each on 16 vCPUs (Intel Xeon).", "r²SCAN+rVV10 single point of a slab in our DFT code (390 atoms): 1,099 s on 60 vCPUs (Intel Xeon).", "r²SCAN+rVV10 single point of a slab in our DFT code, 2 runs (192 to 198 atoms): 263 to 395 s each on 16 vCPUs (AMD EPYC, Intel Xeon)."]}